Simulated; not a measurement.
{"formula": "SrSn2", "space_group": "R-3m", "property": "orbital make-up of the electronic states", "method": {"name": "r²SCAN, with Löwdin's projections of the states", "program": "our DFT code", "known_error": "In our tests on 61 crystals, our DFT code and VASP agreed within 0.05 eV on a centre and 1 point on a share nine times in ten, but another choice of orbitals often changes a share by 10 to 60% of itself, and typically moves a centre by 0.1 eV, or by 0.3 for an early metal's d and 0.7 for a metal's p."}, "notes": ["Our DFT code projects the states on free atoms' orbitals, made orthogonal by Löwdin's method, and our own script averages over energy, so counts and shares are approximate.", "A shell's centre is the mean energy of the middle 80% of its filled states, over all its element's atoms, and its marks are the means around their 10% and 90% points. Its count includes its share of the bonds, so a formally empty shell has one too.", "Energies are from the Fermi level, and states are counted down to −17 eV. A shell may have gaps between its marks, so its centre is a mean and needn't be a level. Weight in a distant band can pull a mark far out, and the centre too.", "Densities of states are of both spins, and are converged to about 5%, except beside narrow peaks and in dips. Those at the Fermi level are averaged over about 0.1 eV, so beside a steep edge they take in its tail.", "The rest of the states lies in shells that aren't named, such as most elements' outer s, or in no orbital, as between the atoms. Most metals' empty p shells aren't projected on, so their neighbours' counts and shares take in part of that weight.", "The empty d shell of Sr is projected on for the shares, and not for the counts.", "The d shell of Sr is wide enough to take in part of the neighbours' states, so its weight at the Fermi level can be too high.", "These states are calculated without spin–orbit coupling, which would split Sn 5p."], "structure": {"cell": {"a": 4.529, "c": 17.528}, "sites": [["Sr", "3a", 0, 0, 0], ["Sn", "6c", 0, 0, 0.2041]], "relaxed_in": "r²SCAN", "starting_structure": "a guess, made by putting other elements into a known structure and scaling its cell"}, "values": {"filled_shells": {"Sn 5s": {"electrons_per_atom": 1.5, "centre_eV": -7.59, "lower_mark_eV": -9.7, "upper_mark_eV": -4.3}, "Sn 5p": {"electrons_per_atom": 3.1, "centre_eV": -2.59, "lower_mark_eV": -6.4, "upper_mark_eV": -1.3}}, "states_at_the_fermi_level_per_eV_per_atom": 0.13, "mean_states_per_eV_per_atom_in_ranges_from_the_fermi_level": {"−1.5 to 0 eV": 0.26, "−0.3 to 0 eV": 0.06, "0 to 0.3 eV": 0.23, "0 to 1.5 eV": 0.56}, "shares_at_the_fermi_level_percent": {"Sr 4d": 52, "Sn 5p": 29, "Sn 5s": 7, "the rest": 12}, "states_at_the_fermi_level_per_eV_per_atom_of_its_element": {"Sr 4d": 0.21, "Sn 5s": 0.014, "Sn 5p": 0.059}}, "ground_state": {"method": "r²SCAN", "program": "our DFT code", "energy_above_hull_meV_per_atom": 0, "magnetic_order": "none"}, "notes_on_the_results": {"notes": ["Within 1.5 eV of the Fermi level the density of states, per eV and atom and averaged over about 0.1 eV, is highest (0.90) at the lower end of that range. Within 1.5 eV of the Fermi level it is lowest (0.043) at −0.20 eV."]}, "run_times": {"this_property": ["Our DFT code, r²SCAN single point with density of states, 2 runs (3 atoms, 9×9×9 k-mesh, 17×17×17 k-mesh for the density of states): 29 to 32 s each on 4 vCPUs (AMD EPYC).", "Of these, the runs added for the analysis of the shells (methods run: r²SCAN) used 2.1 vCPU-minutes.", "Of these, the runs added for the analysis of the Fermi level (methods run: r²SCAN) used 1.9 vCPU-minutes.", "A calculation may also rest on runs that weren't added for it."]}}